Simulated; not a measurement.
{"material": "P2₁/m ZrTe₃(001) on P-1 Ca₂V₂O₇(001)", "family": "metals on semiconductors and insulators", "design": {"substrate": "Ca2V2O7", "film": "ZrTe3", "fit": 1}, "method": "One abrupt interface between two stoichiometric slabs in vacuum, at 0 K, with the film strained to the substrate. Indices are on the axes of each space group's standard setting. Each crystal was relaxed beforehand in r²SCAN+rVV10 in VASP. The learned potential PET-MAD ranked its faces and endings, and with D3 chose the arrangement, and but for magnetic metals and some other magnets set the film's thinning and inner displacements and each slab's far face, which DFT holds as they are. r²SCAN+rVV10 in our DFT code (PAW, 480 eV, dipole correction) relaxed up to 6 Å on each side of the interface, and the same atoms of each slab alone, for up to three pairs of endings. The values are those of the pair with the highest work of separation less the cost of its two cuts, which is the potential's less what the bare slabs gain in DFT. Band edges are those of the unstrained bulk crystals in HSE06, plus any spin–orbit shift from r²SCAN in VASP, lined up by the atoms' potentials in each slab's middle, and followed to the interface along any field there.", "check_against_measurements": {"summary": "The barriers were compared with published measurements on 249 pairs, whatever face was measured and with a pair's two barriers related by its measured gap, and were 0.45 eV off for electrons and 0.53 for holes (root mean square), with the largest misses on wide gaps. Their differences between two substrates under one metal beat predicting none, though for electrons only narrowly without the gaps of over 5 eV, but those between two metals on one substrate didn't: they were 0.44 eV off against 0.38, though 70% of those measured at 0.2 eV or more had the right sign. The works were compared with those of 62 pairs, mostly from liquid drops on ceramics or glass and then raised by 28% (the median by which the solid metals' calculated surface energies exceed their liquids' measured surface tensions), and were 0.76 J/m² too high on average, most of all on nitrides, SiC and diamond, and their differences were worse than predicting none (1.04 against 0.54 J/m²). The dipole is unchecked. Where two metals' barriers were calculated to differ by 0.65 eV or more, the measured difference was typically a third of that, so a ranking of metals is the calculation's, and may not hold in real contacts. The 25 electron barriers that were calculated at 0.6 eV or less, with 1.5 eV or more for holes, were 0.5 eV too low on average. About a fifth of the library was added after this comparison: most of its magnets, ordered alloys and semimetals, every crystal of over 24 atoms, and those with Pr, Nd or a noble gas. Eleven electron barriers with those metals, seven of them Cr's, were then 0.77 eV off, or 0.43 without Cr on BN, which was 2.2 eV too low. Three more were stopped unfinished.", "properties": {"electron barrier": {"bar": "missed, with an error in a change of substrate of 0.63 eV, against a bar of 0.40 and 1.31 for predicting no change", "least_change_taken_as_resolved": "0.65 eV"}, "hole barrier": {"bar": "missed, with an error in a change of substrate of 0.80 eV, against a bar of 0.40 and 1.71 for predicting no change", "least_change_taken_as_resolved": "0.8 eV"}}, "failed": {"a barrier's change between two metals on one substrate": "an error of 0.44 eV, against a bar of 0.40 and 0.38 for predicting no change", "work of separation": "an error in a change of 1.04 J/m², against a bar of 0.45 and 0.54 for predicting no change"}}, "known_limit": "Against measurements of liquid metals on crystals with a gap, this method's works of separation did worse than predicting no change. They are those of ideal, clean faces, and can be many times the measured ones, above all on diamond, SiC and nitrides.", "warnings": ["Nothing tests how far the two crystals would react in time, or whether this interface could be grown. Other faces, endings or oxygen contents can give very different values."], "substrate": {"formula": "Ca2V2O7", "space_group": "P-1", "lattice_lengths_A": [6.649, 6.915, 6.995], "face": "(001)", "cells_in_the_ending": 1, "outer_planes_before_relaxing": "O, CaO₂ at 0.5 Å, CaVO at 1.1 Å, VO at 1.8 Å", "on_the_relaxed_bare_face": "each element's outermost atom lies at a depth of 0.0 Å for O, 0.8 Å for Ca and 1.2 Å for V", "hse06_gap_eV": 4.51, "r2scan_rvv10_gap_without_spin_orbit_coupling_eV": 3.19, "spin_orbit_coupling_included": false, "bare_ionisation_energy_eV": 7.8, "bare_electron_affinity_eV": 3.29}, "film": {"formula": "ZrTe3", "space_group": "P2_1/m", "lattice_lengths_A": [5.916, 3.972, 10.22], "face": "(001)", "cells_in_the_ending": 1, "outer_planes_before_relaxing": "Te₂, Zr at 1.7 Å, Te at 2.9 Å", "on_the_relaxed_bare_face": "each element's outermost atom lies at a depth of 0.0 Å for Te and 1.7 Å for Zr", "note": "The lattice lengths are the unstrained crystal's, and the bare levels the strained film's.", "bare_work_function_eV": 5.07}, "fit": "4 cells of ZrTe₃(001) on 2 of Ca₂V₂O₇(001), with [110] along [010], in 91.3 Å² and 196 atoms; the film is strained by +0.1% and −3.0% in the plane and +1.0% along its normal", "values": {"electron_barrier_eV": 1.73, "hole_barrier_eV": 2.78, "work_of_separation_J_per_m2": 0.34, "shortest_distance_across_A": 2.97, "interface_dipole_eV": 0.05}, "standard_errors": {}, "definitions": {"electron_barrier_eV": "The substrate's conduction edge less the Fermi level.", "hole_barrier_eV": "The Fermi level less the substrate's valence edge.", "work_of_separation_J_per_m2": "The energy to part the interface into two relaxed slabs, with the film still strained.", "shortest_distance_across_A": "The shortest distance between an atom of the substrate and one of the film.", "interface_dipole_eV": "How far joining raises the film's levels against the substrate's, from where a common vacuum level puts them."}, "search": ["the learned potential PET-MAD, with D3's dispersion, relaxed 32 placings of 2 pairs of endings, and has a work of separation of 0.37 J/m² for this one", "Ca₂V₂O₇ ends, before relaxing and in one cell of its face, in O, CaO₂ at 0.5 Å, CaVO at 1.1 Å, VO at 1.8 Å", "ZrTe₃ ends, before relaxing and in one cell of its face, in Te₂, Zr at 1.7 Å, Te at 2.9 Å"], "other_endings": ["in the same DFT with Ca₂V₂O₇ ending in O, O₂ at 1.3 Å, V at 1.8 Å, CaVO at 2.4 Å (the cut goes through a plane of VO₂, and leaves it partly filled, with O), which ranks 0.17 J/m² behind: electron barrier 0.84 eV, hole barrier 3.67 eV, dipole −0.53 eV and work of separation 0.23 J/m², with a bare ionisation energy of 9.27 eV for Ca₂V₂O₇ and Te–O nearest across (its joined cell's furthest atom, of O, moved 1.68 Å; less sure, for a rearranged joined cell)"], "bonding": "shortest distance across 2.97 Å (Te–O, the film's atom first); contacts within 1.17 times their covalent radii and 0.7 Å of both atoms' shortest: Te–Ca 2.2 per nm² at 3.33–3.54 Å", "structure": {"cell_A": [[0.838, 6.864, 0.0], [-13.297, 0.0, 0.0], [0.0, 0.0, 50.4]], "symbols": "O O Ca O O Ca V V O O O O O O V V Ca O O Ca O O O O Ca O O Ca V V O O O O O O V V Ca O O Ca O O O O Ca O O Ca V V O O O O O O V V Ca O O Ca O O O O Ca O O Ca V V O O O O O O V V Ca O O Ca O O O O Ca O O Ca V V O O O O O O V V Ca O O Ca O O O O Ca O O Ca V V O O O O O O V V Ca O O Ca O O Te Te Zr Te Te Zr Te Te Te Te Zr Te Te Zr Te Te Te Te Zr Te Te Zr Te Te Te Te Zr Te Te Zr Te Te Te Te Zr Te Te Zr Te Te Te Te Zr Te Te Zr Te Te Te Te Zr Te Te Zr Te Te Te Te Zr Te Te Zr Te Te", "substrate_atoms": 132, "positions_from_the_learned_potential_A": [[-3.08, 1.61, 6.5], [-1.64, 3.96, 7.11], [-2.12, 6.26, 7.34], [-6.13, 1.82, 7.03], [0.14, 6.25, 7.28], [-5.98, 4.02, 7.68], [-2.56, 2.63, 7.7], [0.07, 0.67, 8.09], [-4.16, 6.53, 8.32], [-3.93, 3.26, 8.54], [-1.58, 1.52, 8.72], [-2.1, 5.77, 9.61], [0.15, 4.03, 9.89], [-6.16, 0.94, 9.95], [-3.84, 6.79, 10.14], [-1.14, 4.82, 10.67], [-4.47, 3.29, 10.84], [-3.71, 1.1, 10.85], [-4.31, 5.62, 11.21], [-1.44, 1.32, 11.21], [-2.1, 3.62, 11.45], [-0.5, 5.85, 11.84], [-6.29, 1.45, 12.81], [-4.71, 3.68, 13.21], [-5.35, 5.97, 13.4], [-2.52, 1.68, 13.4], [-3.09, 6.17, 13.81], [-2.31, 4.0, 13.81], [-5.67, 2.48, 14.01], [-3.01, 0.54, 14.5], [-0.64, 6.37, 14.65], [-0.3, 3.24, 14.82], [-4.67, 1.53, 15.08], [-5.2, 5.66, 15.85], [-2.92, 3.95, 16.11], [-2.59, 0.82, 16.29], [-0.22, 6.65, 16.44], [-4.21, 4.71, 16.93], [-0.91, 3.19, 17.12], [-0.13, 1.02, 17.12], [-0.7, 5.51, 17.54], [-4.53, 1.22, 17.54], [-5.16, 3.51, 17.72], [-3.58, 5.74, 18.12], [-2.72, 1.34, 19.09], [-1.13, 3.58, 19.5], [-1.78, 5.88, 19.7], [-5.57, 1.57, 19.71], [0.49, 6.08, 20.05], [-5.39, 3.93, 20.07], [-2.09, 2.37, 20.26], [-6.05, 0.42, 20.79], [-3.73, 6.24, 20.98], [-3.39, 3.13, 21.06], [-1.13, 1.39, 21.32], [-1.63, 5.66, 22.17], [-5.99, 3.89, 22.34], [-5.65, 0.73, 22.62], [-3.3, 6.47, 22.82], [-0.7, 4.51, 23.18], [-3.99, 3.02, 23.25], [-3.37, 0.82, 23.73], [-3.78, 5.27, 23.82], [-1.12, 0.87, 23.57], [-1.64, 3.18, 23.69], [-0.25, 5.49, 24.45], [-9.73, 1.61, 6.5], [-8.29, 3.96, 7.11], [-8.76, 6.26, 7.34], [-12.78, 1.82, 7.03], [-6.51, 6.25, 7.28], [-12.63, 4.02, 7.68], [-9.21, 2.63, 7.7], [-6.57, 0.67, 8.09], [-10.8, 6.53, 8.32], [-10.57, 3.26, 8.54], [-8.23, 1.52, 8.72], [-8.75, 5.77, 9.61], [-6.5, 4.03, 9.89], [-12.81, 0.94, 9.95], [-10.48, 6.79, 10.14], [-7.79, 4.82, 10.67], [-11.12, 3.29, 10.84], [-10.36, 1.1, 10.85], [-10.96, 5.62, 11.21], [-8.09, 1.32, 11.21], [-8.75, 3.62, 11.45], [-7.15, 5.85, 11.84], [-12.94, 1.45, 12.81], [-11.36, 3.68, 13.21], [-11.99, 5.97, 13.4], [-9.17, 1.68, 13.4], [-9.74, 6.17, 13.81], [-8.96, 4.0, 13.81], [-12.32, 2.48, 14.01], [-9.66, 0.54, 14.5], [-7.28, 6.37, 14.65], [-6.95, 3.24, 14.82], [-11.32, 1.53, 15.08], [-11.85, 5.66, 15.85], [-9.57, 3.95, 16.11], [-9.24, 0.82, 16.29], [-6.86, 6.65, 16.44], [-10.85, 4.71, 16.93], [-7.56, 3.19, 17.12], [-6.78, 1.02, 17.12], [-7.35, 5.51, 17.54], [-11.18, 1.22, 17.54], [-11.81, 3.51, 17.72], [-10.23, 5.74, 18.12], [-9.37, 1.34, 19.09], [-7.78, 3.57, 19.49], [-8.44, 5.87, 19.7], [-12.22, 1.57, 19.72], [-6.17, 6.11, 20.1], [-12.04, 3.9, 20.09], [-8.73, 2.37, 20.27], [-12.7, 0.4, 20.78], [-10.38, 6.25, 20.98], [-10.01, 3.16, 21.06], [-7.76, 1.42, 21.35], [-8.34, 5.6, 22.16], [-12.59, 3.93, 22.39], [-12.37, 0.64, 22.62], [-9.95, 6.55, 22.82], [-7.3, 4.59, 23.18], [-10.52, 3.22, 23.29], [-9.95, 0.98, 23.54], [-10.35, 5.44, 23.95], [-7.67, 1.05, 23.64], [-8.21, 3.32, 23.9], [-6.71, 5.66, 24.31], [0.17, 3.31, 43.9], [-11.88, 0.79, 43.86], [-10.74, 2.91, 42.19], [-9.39, 0.34, 41.01], [-12.51, 2.06, 39.97], [-10.32, 6.35, 38.8], [-10.02, 1.61, 37.12], [-11.47, 4.26, 37.05], [-12.5, 2.09, 33.71], [-10.4, 6.45, 33.65], [-10.11, 1.71, 31.97], [-11.47, 4.26, 30.83], [-11.87, 0.86, 29.75], [0.08, 3.42, 28.59], [-9.38, 0.32, 26.86], [-10.85, 3.07, 26.79], [-9.6, 5.02, 43.9], [-8.34, 2.5, 43.86], [-7.21, 4.63, 42.19], [-5.85, 2.05, 41.01], [-8.97, 3.78, 39.97], [-7.62, 1.2, 38.8], [-6.49, 3.33, 37.12], [-7.94, 5.97, 37.05], [-8.97, 3.8, 33.71], [-7.7, 1.31, 33.65], [-6.58, 3.43, 31.97], [-7.91, 6.01, 30.82], [-8.34, 2.56, 29.74], [-9.69, 5.13, 28.64], [-5.82, 2.08, 26.66], [-7.3, 4.71, 27.06], [-6.06, 6.74, 43.9], [-4.81, 4.22, 43.86], [-3.67, 6.34, 42.19], [-2.32, 3.77, 41.01], [-5.44, 5.49, 39.97], [-4.09, 2.91, 38.8], [-2.95, 5.04, 37.12], [-5.24, 0.82, 37.05], [-5.43, 5.52, 33.71], [-4.17, 3.02, 33.65], [-3.04, 5.15, 31.97], [-5.22, 0.87, 30.78], [-4.82, 4.29, 29.74], [-7.0, 0.02, 28.57], [-2.26, 3.85, 26.89], [-3.78, 6.44, 26.92], [-3.37, 1.59, 43.9], [-1.28, 5.94, 43.86], [-0.98, 1.2, 42.19], [-12.08, 5.49, 41.01], [-2.74, 0.34, 39.97], [-0.55, 4.63, 38.8], [0.58, 6.76, 37.12], [-1.71, 2.54, 37.05], [-2.74, 0.37, 33.71], [-0.64, 4.74, 33.65], [0.49, 6.86, 31.97], [-1.71, 2.56, 30.78], [-1.28, 6.01, 29.75], [-3.48, 1.73, 28.54], [-12.05, 5.56, 27.03], [-1.09, 1.31, 26.85]], "relaxed_positions_A": [[-3.08, 1.61, 6.5], [-1.64, 3.96, 7.11], [-2.12, 6.26, 7.34], [-6.13, 1.82, 7.03], [0.14, 6.25, 7.28], [-5.98, 4.02, 7.68], [-2.56, 2.63, 7.7], [0.07, 0.67, 8.09], [-4.16, 6.53, 8.32], [-3.93, 3.26, 8.54], [-1.58, 1.52, 8.72], [-2.1, 5.77, 9.61], [0.15, 4.03, 9.89], [-6.16, 0.94, 9.95], [-3.84, 6.79, 10.14], [-1.14, 4.82, 10.67], [-4.47, 3.29, 10.84], [-3.71, 1.1, 10.85], [-4.31, 5.62, 11.21], [-1.44, 1.32, 11.21], [-2.1, 3.62, 11.45], [-0.5, 5.85, 11.84], [-6.29, 1.45, 12.81], [-4.71, 3.68, 13.21], [-5.35, 5.97, 13.4], [-2.52, 1.68, 13.4], [-3.09, 6.17, 13.81], [-2.31, 4.0, 13.81], [-5.67, 2.48, 14.01], [-3.01, 0.54, 14.5], [-0.64, 6.37, 14.65], [-0.3, 3.24, 14.82], [-4.67, 1.53, 15.08], [-5.2, 5.66, 15.85], [-2.92, 3.95, 16.11], [-2.59, 0.82, 16.29], [-0.22, 6.65, 16.44], [-4.21, 4.71, 16.93], [-0.91, 3.19, 17.12], [-0.13, 1.02, 17.12], [-0.7, 5.51, 17.54], [-4.53, 1.22, 17.54], [-5.16, 3.51, 17.72], [-3.58, 5.74, 18.12], [-2.72, 1.34, 19.09], [-1.13, 3.58, 19.49], [-1.78, 5.87, 19.7], [-5.57, 1.57, 19.72], [0.49, 6.08, 20.06], [-5.39, 3.93, 20.07], [-2.09, 2.37, 20.26], [-6.05, 0.41, 20.79], [-3.73, 6.23, 20.97], [-3.38, 3.13, 21.06], [-1.13, 1.4, 21.32], [-1.63, 5.66, 22.16], [-5.98, 3.89, 22.33], [-5.67, 0.7, 22.61], [-3.3, 6.47, 22.81], [-0.68, 4.52, 23.17], [-3.98, 3.05, 23.26], [-3.36, 0.85, 23.67], [-3.76, 5.29, 23.82], [-1.12, 0.88, 23.58], [-1.62, 3.19, 23.7], [-0.23, 5.51, 24.43], [-9.73, 1.61, 6.5], [-8.29, 3.96, 7.11], [-8.76, 6.26, 7.34], [-12.78, 1.82, 7.03], [-6.51, 6.25, 7.28], [-12.63, 4.02, 7.68], [-9.21, 2.63, 7.7], [-6.57, 0.67, 8.09], [-10.8, 6.53, 8.32], [-10.57, 3.26, 8.54], [-8.23, 1.52, 8.72], [-8.75, 5.77, 9.61], [-6.5, 4.03, 9.89], [-12.81, 0.94, 9.95], [-10.48, 6.79, 10.14], [-7.79, 4.82, 10.67], [-11.12, 3.29, 10.84], [-10.36, 1.1, 10.85], [-10.96, 5.62, 11.21], [-8.09, 1.32, 11.21], [-8.75, 3.62, 11.45], [-7.15, 5.85, 11.84], [-12.94, 1.45, 12.81], [-11.36, 3.68, 13.21], [-11.99, 5.97, 13.4], [-9.17, 1.68, 13.4], [-9.74, 6.17, 13.81], [-8.96, 4.0, 13.81], [-12.32, 2.48, 14.01], [-9.66, 0.54, 14.5], [-7.28, 6.37, 14.65], [-6.95, 3.24, 14.82], [-11.32, 1.53, 15.08], [-11.85, 5.66, 15.85], [-9.57, 3.95, 16.11], [-9.24, 0.82, 16.29], [-6.86, 6.65, 16.44], [-10.85, 4.71, 16.93], [-7.56, 3.19, 17.12], [-6.78, 1.02, 17.12], [-7.35, 5.51, 17.54], [-11.18, 1.22, 17.54], [-11.81, 3.51, 17.72], [-10.23, 5.74, 18.12], [-9.37, 1.34, 19.09], [-7.77, 3.57, 19.48], [-8.43, 5.86, 19.7], [-12.22, 1.57, 19.72], [-6.17, 6.1, 20.08], [-12.04, 3.91, 20.08], [-8.73, 2.37, 20.26], [-12.7, 0.4, 20.78], [-10.37, 6.24, 20.97], [-10.01, 3.16, 21.06], [-7.76, 1.42, 21.35], [-8.32, 5.6, 22.14], [-12.58, 3.94, 22.37], [-12.37, 0.65, 22.61], [-9.94, 6.55, 22.8], [-7.29, 4.59, 23.17], [-10.53, 3.22, 23.29], [-9.94, 0.98, 23.51], [-10.34, 5.44, 23.93], [-7.67, 1.05, 23.66], [-8.21, 3.32, 23.88], [-6.71, 5.66, 24.31], [0.17, 3.31, 43.95], [-11.88, 0.79, 43.91], [-10.74, 2.91, 42.24], [-9.39, 0.34, 41.06], [-12.51, 2.06, 40.02], [-10.32, 6.35, 38.85], [-10.02, 1.61, 37.17], [-11.47, 4.26, 37.1], [-12.5, 2.09, 33.76], [-10.4, 6.46, 33.7], [-10.11, 1.72, 32.02], [-11.46, 4.27, 30.88], [-11.87, 0.86, 29.78], [0.08, 3.42, 28.63], [-9.36, 0.36, 26.9], [-10.88, 3.05, 26.81], [-9.59, 5.03, 43.95], [-8.34, 2.51, 43.91], [-7.2, 4.63, 42.24], [-5.85, 2.06, 41.06], [-8.97, 3.78, 40.02], [-7.62, 1.2, 38.85], [-6.49, 3.33, 37.17], [-7.94, 5.97, 37.1], [-8.96, 3.81, 33.76], [-7.7, 1.31, 33.7], [-6.57, 3.43, 32.02], [-7.91, 6.01, 30.89], [-8.34, 2.57, 29.77], [-9.68, 5.13, 28.68], [-5.79, 2.11, 26.68], [-7.32, 4.72, 27.07], [-6.06, 6.74, 43.95], [-4.81, 4.22, 43.91], [-3.67, 6.35, 42.24], [-2.32, 3.77, 41.06], [-5.44, 5.49, 40.02], [-4.09, 2.92, 38.85], [-2.95, 5.04, 37.17], [-5.24, 0.83, 37.1], [-5.43, 5.52, 33.76], [-4.17, 3.02, 33.7], [-3.04, 5.15, 32.02], [-5.23, 0.87, 30.85], [-4.81, 4.29, 29.76], [-7.0, 0.01, 28.63], [-2.25, 3.84, 26.91], [-3.8, 6.46, 26.96], [-3.36, 1.59, 43.95], [-1.27, 5.94, 43.91], [-0.97, 1.2, 42.24], [-12.08, 5.49, 41.06], [-2.74, 0.35, 40.02], [-0.55, 4.63, 38.85], [0.58, 6.76, 37.17], [-1.71, 2.54, 37.1], [-2.73, 0.37, 33.76], [-0.63, 4.74, 33.7], [0.49, 6.86, 32.02], [-1.7, 2.56, 30.85], [-1.28, 6.01, 29.77], [-3.47, 1.73, 28.6], [-12.02, 5.56, 27.05], [-1.1, 1.31, 26.89]], "largest_force_eV_per_A": 0.053}, "run_times": ["structure search with the learned potential PET-MAD and D3 (196 atoms): 329 s on 16 vCPUs (Intel Xeon).", "r²SCAN+rVV10 potentials and edges of a bulk crystal in our DFT code (22 atoms): 8 s on 16 vCPUs (AMD EPYC).", "HSE06 band edges of a bulk crystal in our DFT code (22 atoms): 12 s on 60 vCPUs (AMD EPYC).", "r²SCAN+rVV10 relaxation of a slab in our DFT code, 5 runs (64 to 196 atoms): 84 to 927 s each on 16 vCPUs (AMD EPYC).", "r²SCAN+rVV10 single point of a slab in our DFT code, 2 runs (196 atoms): 748 to 1,070 s each on 60 vCPUs (AMD EPYC, Intel Xeon).", "r²SCAN+rVV10 single point of a slab in our DFT code, 3 runs (64 to 132 atoms): 157 to 461 s each on 16 vCPUs (AMD EPYC, Intel Xeon)."]}